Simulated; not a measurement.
{"property": "ideal tensile strength", "host": "Ga2O3", "host_structure": "corundum-type", "load": "tension along [0 0 0 1]", "series": ["Ideal strengths of corundum-type Ga2O3", "The ideal strength of corundum-type crystals in tension along [0 0 0 1]"], "definition": "The crystal is stretched along [0 0 0 1], which is z, with its atoms and the other five stresses relaxed. The x axis is along [2 -1 -1 0]. The ideal strength is the first peak of the true stress against the engineering strain, along a path that keeps the cell's periodicity and the symmetry that the load leaves. It is an upper bound for a crystal with no defects, and real ones usually fail far below it.", "method": "r²SCAN, PBEsol and RPBE each relaxed the crystal and followed its own path, in VASP 6.6.1 (a patched build), in a cell of 10 atoms with 216 k-points and Gaussian smearing of 0.07 eV. All values are from plane waves to 600 eV and the PAW datasets Ga_h and O_GW_new. Stresses were corrected for the basis's Pulay stress. An optimiser of ours relaxed whatever the load's symmetry leaves free, until what was left should change the stress by about 1% or 0.02 GPa, though a point, even the peak, can be some 6% high where the crystal is about to give way. The highest point was then nudged, within that symmetry, and relaxed again more tightly. A fall of under 2% or 0.03 GPa isn't counted as a peak. The peak is the highest calculated point, so its strain can be off by half a step, and its stress can be about 2% low. HSE06 is a single point at r²SCAN's peak, on 64 k-points. Its stress is the slope of its energy along that path, with r²SCAN's change to the finer mesh added, so it only estimates its own peak. The runs had no spin. r²SCAN's path was tested near its highest stress, and further back if it was unstable there. The test took the phonons by finite displacements (Phonopy), at the 2 wavevectors of a supercell of 20 atoms with 108 k-points, and long waves in every direction from the elastic constants under that stress. It misses instabilities at other wavevectors, and any that has healed by that strain. Wavevectors are in the conventional cell's reciprocal vectors. A long wave's stiffness isn't given where a phonon at Γ is imaginary. Gaps are those on the k-mesh. There is no spin–orbit coupling, zero-point motion or temperature.", "known_errors": "On the cases calculated so far, the main method missed its check against published measurements, most of them taken from abstracts or at second hand: the limit in tension should be at least the strength of the best whiskers, nanowires and sheets, and was 2.4 times that at the median of 31 axes. But it was over 10% below in 5, mostly fcc metals along [1 1 0], whose measurements are themselves doubtful. Over all, the order was right in 84% of the pairs whose measurements differ by over 30%. In a sample of cases, a finer k-mesh with less smearing moved most peaks by under 1%, but several metals' by up to 7%. Where a curve pauses, the mesh can also decide whether that pause counts as the first peak, and so change the value severalfold. Single points in a second code, our DFT code, on the same structures gave most peak stresses within 2%, and all over 1 GPa within 6%. Where PBEsol's peak was estimated in the same way as HSE06's, as a test, it missed that functional's own by 1% at the median, but by over 10% in a few cases.", "peak_stress_GPa": {"r2SCAN": 49.3, "PBEsol": 46.6, "RPBE": 35.1, "HSE06": 48.8}, "agreement": "The methods span 14.2 GPa, or 32% of their mean size.", "strain_at_the_peak_percent": {"r2SCAN": 20.0, "PBEsol": 20.0, "RPBE": 16.8}, "how_the_path_ends": {"r2SCAN, PBEsol and RPBE": "The stress passes through a smooth peak."}, "earlier_instability": "In r²SCAN the path becomes unstable at about 11.4% strain and 34.0 GPa, which is 69% of its highest stress, by a long elastic wave that runs along about (0.5, 0.9, 0) in x, y and z and moves the atoms along (-0.3, 0.1, 1). Beyond that the crystal would leave this path. It may fail there, or turn into a less symmetric form that carries more, which wasn't followed.", "peak_stress_over_modulus_under_this_load_r2SCAN": 0.155, "unstrained_crystal": {"space_group": "R-3c (167)", "conventional_cell_to_which_the_indices_refer": {"r2SCAN": {"a_ang": 4.994, "c_ang": 13.461, "gamma": 120.0}, "PBEsol": {"a_ang": 5.007, "c_ang": 13.461, "gamma": 120.0}, "RPBE": {"a_ang": 5.102, "c_ang": 13.761, "gamma": 120.0}}, "modulus_under_this_load_from_the_elastic_constants_r2SCAN_GPa": 318, "the_same_from_a_parabola_through_the_path's_first_three_points_r2SCAN_GPa": 324, "structure_r2SCAN": {"cell_ang": [[2.497, 1.442, 4.487], [-2.497, 1.442, 4.487], [0.0, -2.884, 4.487]], "atoms_ang": ["Ga 0.000 0.000 4.785", "Ga 0.000 0.000 1.946", "Ga 0.000 0.000 8.676", "Ga 0.000 0.000 11.515", "O -0.982 1.442 7.852", "O -0.758 -1.571 7.852", "O 1.740 0.130 7.852", "O 0.982 -1.442 5.609", "O 0.758 1.571 5.609", "O -1.740 -0.130 5.609"]}}, "path_r2SCAN": {"columns": ["strain_percent", "stress_GPa", "energy_meV_per_atom", "volume_change_percent", "strain_along_x_percent", "strain_along_y_percent", "the_Ga–O_bond_that_stretches_most_ang", "gap_eV"], "rows": ["0.0 | 0.0 | 0.0 | 0.0 | 0.0 | 0.0 | 2.076 | 3.46", "1.0 | 3.17 | 0.9 | 0.6 | -0.2 | -0.2 | 2.08 | 3.4", "2.5 | 7.69 | 5.7 | 1.4 | -0.6 | -0.6 | 2.086 | 3.3", "5.0 | 15.3 | 22.9 | 2.8 | -1.1 | -1.1 | 2.097 | 3.09", "7.5 | 22.8 | 50.9 | 4.3 | -1.5 | -1.5 | 2.112 | 2.82", "10.0 | 30.1 | 89.2 | 5.8 | -1.9 | -1.9 | 2.129 | 2.52", "12.5 | 36.9 | 137.8 | 7.4 | -2.3 | -2.3 | 2.149 | 2.18", "15.0 | 43.0 | 195.3 | 9.2 | -2.6 | -2.6 | 2.177 | 1.82", "17.5 | 48.2 | 260.6 | 11.0 | -2.8 | -2.8 | 2.213 | 1.44", "20.0 | 49.3 | 330.6 | 13.8 | -2.6 | -2.6 | 2.294 | 1.08", "21.2 | 49.2 | 365.9 | 15.1 | -2.6 | -2.6 | 2.331 | 0.91", "22.5 | 44.9 | 399.4 | 17.5 | -2.1 | -2.1 | 2.411 | 0.82"]}, "tests_of_stability_r2SCAN": {"columns": ["strain_percent", "lowest_phonon", "stiffness_of_the_softest_long_wave_GPa"], "rows": ["10.0 | 3.18 THz at q = (0, 0, 1.5) | 14.5", "12.5 | 2.84 THz at q = (0, 0, 1.5) | -10.7", "15.0 | 2.10 THz at Γ | -51.3", "17.5 | 0.59i THz at Γ | –"]}, "path_PBEsol_strain_percent_and_stress_GPa": "0.0 -0.02; 1.0 2.83; 2.5 7.0; 5.0 14.0; 7.5 20.8; 10.0 27.5; 12.5 33.8; 15.0 39.5; 17.5 44.2; 20.0 46.6; 20.7 46.5; 21.2 46.5; 21.9 46.0; 22.5 44.4", "path_RPBE_strain_percent_and_stress_GPa": "0.0 -0.02; 1.0 2.6; 2.5 6.48; 5.0 12.9; 7.5 19.0; 10.0 24.8; 12.5 30.0; 15.0 34.0; 16.8 35.1; 17.5 35.0; 18.1 34.8; 18.8 33.6; 20.0 27.0", "at_the_highest_stress_r2SCAN": {"space_group": "R-3c (167)", "stresses_xx_yy_zz_yz_xz_xy_GPa_tension_positive": [-0.02, -0.02, 49.3, 0.0, 0.0, 0.0], "bonds_in_the_cell_with_their_lengths_unstrained_and_here_ang": ["12 Ga–O: 2.08 to 2.29", "12 Ga–O: 1.93 to 1.94"], "structure": {"cell_ang": [[2.432, 1.404, 5.384], [-2.432, 1.404, 5.384], [0.0, -2.808, 5.384]], "atoms_ang": ["Ga 0.000 0.000 5.774", "Ga 0.000 0.000 2.303", "Ga 0.000 0.000 10.379", "Ga 0.000 0.000 13.850", "O -0.932 1.404 9.423", "O -0.750 -1.509 9.423", "O 1.682 0.105 9.423", "O 0.932 -1.404 6.730", "O 0.750 1.509 6.730", "O -1.682 -0.105 6.730"]}}, "gaps_there_on_HSE06's_mesh_eV": {"HSE06": 2.04, "r2SCAN": 1.08}, "run_times": ["r²SCAN relaxation of the crystal, in VASP (10 atoms): 427 s on 32 vCPUs (AMD EPYC).", "r²SCAN relaxations along the path, in VASP (10 atoms): 1,247 s on 32 vCPUs (AMD EPYC).", "HSE06 single point at the peak, in VASP (10 atoms): 1,619 s on 32 vCPUs (Intel Xeon).", "r²SCAN single point at the peak, in VASP (10 atoms): 63 s on 32 vCPUs (AMD EPYC).", "r²SCAN phonons and stiffness of the unstrained crystal, in VASP (20 atoms): 2,253 s on 32 vCPUs (AMD EPYC).", "r²SCAN phonons and stiffness of the strained crystal, in VASP, 4 runs (20 atoms): 2,514 to 4,071 s each on 32 vCPUs (AMD EPYC, Intel Xeon).", "PBEsol relaxation of the crystal, in VASP (10 atoms): 76 s on 32 vCPUs (AMD EPYC).", "PBEsol relaxations along the path, in VASP (10 atoms): 665 s on 32 vCPUs (AMD EPYC).", "RPBE relaxation of the crystal, in VASP (10 atoms): 84 s on 32 vCPUs (AMD EPYC).", "RPBE relaxations along the path, in VASP (10 atoms): 523 s on 32 vCPUs (Intel Xeon)."]}